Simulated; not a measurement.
{"material": "Fm-3m HfN(100) on P-6m2 GaSe(0001)", "family": "metals on semiconductors and insulators", "design": {"substrate": "GaSe", "film": "HfN", "fit": 1}, "method": "One abrupt interface between two stoichiometric slabs in vacuum, at 0 K, with the film strained to the substrate. Indices are on the axes of each space group's standard setting. Each crystal was relaxed beforehand in r²SCAN+rVV10 in VASP. The learned potential PET-MAD ranked its faces and endings, and with D3 chose the arrangement, and but for magnetic metals and some other magnets set the film's thinning and inner displacements and each slab's far face, which DFT holds as they are. r²SCAN+rVV10 in our DFT code (PAW, 480 eV, dipole correction) relaxed up to 6 Å on each side of the interface, and the same atoms of each slab alone, for up to three pairs of endings. The values are those of the pair with the highest work of separation less the cost of its two cuts, which is the potential's less what the bare slabs gain in DFT. Band edges are those of the unstrained bulk crystals in HSE06, plus any spin–orbit shift from r²SCAN in VASP, lined up by the atoms' potentials in each slab's middle, and followed to the interface along any field there.", "check_against_measurements": {"summary": "The barriers were compared with published measurements on 249 pairs, whatever face was measured and with a pair's two barriers related by its measured gap, and were 0.45 eV off for electrons and 0.53 for holes (root mean square), with the largest misses on wide gaps. Their differences between two substrates under one metal beat predicting none, though for electrons only narrowly without the gaps of over 5 eV, but those between two metals on one substrate didn't: they were 0.44 eV off against 0.38, though 70% of those measured at 0.2 eV or more had the right sign. The works were compared with those of 62 pairs, mostly from liquid drops on ceramics or glass and then raised by 28% (the median by which the solid metals' calculated surface energies exceed their liquids' measured surface tensions), and were 0.76 J/m² too high on average, most of all on nitrides, SiC and diamond, and their differences were worse than predicting none (1.04 against 0.54 J/m²). The dipole is unchecked. Where two metals' barriers were calculated to differ by 0.65 eV or more, the measured difference was typically a third of that, so a ranking of metals is the calculation's, and may not hold in real contacts. The 25 electron barriers that were calculated at 0.6 eV or less, with 1.5 eV or more for holes, were 0.5 eV too low on average. About a fifth of the library was added after this comparison: most of its magnets, ordered alloys and semimetals, every crystal of over 24 atoms, and those with Pr, Nd or a noble gas. Eleven electron barriers with those metals, seven of them Cr's, were then 0.77 eV off, or 0.43 without Cr on BN, which was 2.2 eV too low. Three more were stopped unfinished.", "properties": {"electron barrier": {"bar": "missed, with an error in a change of substrate of 0.63 eV, against a bar of 0.40 and 1.31 for predicting no change", "least_change_taken_as_resolved": "0.65 eV"}, "hole barrier": {"bar": "missed, with an error in a change of substrate of 0.80 eV, against a bar of 0.40 and 1.71 for predicting no change", "least_change_taken_as_resolved": "0.8 eV"}}, "failed": {"a barrier's change between two metals on one substrate": "an error of 0.44 eV, against a bar of 0.40 and 0.38 for predicting no change", "work of separation": "an error in a change of 1.04 J/m², against a bar of 0.45 and 0.54 for predicting no change"}}, "known_limit": "Against measurements of liquid metals on crystals with a gap, this method's works of separation did worse than predicting no change. They are those of ideal, clean faces, and can be many times the measured ones, above all on diamond, SiC and nitrides.", "warnings": ["Nothing tests how far the two crystals would react in time, or whether this interface could be grown. Other faces, endings or oxygen contents can give very different values."], "caution": "Some of these results are doubtful; see the notes after them.", "substrate": {"formula": "GaSe", "space_group": "P-6m2", "lattice_lengths_A": [3.76, 3.76, 16.028], "face": "(0001)", "cells_in_the_ending": 1, "outer_planes_before_relaxing": "Se, Ga at 1.2 Å", "on_the_relaxed_bare_face": "each element's outermost atom lies at a depth of 0.0 Å for Se and 1.2 Å for Ga", "hse06_gap_eV": 1.78, "r2scan_rvv10_gap_without_spin_orbit_coupling_eV": 1.39, "spin_orbit_coupling_included": true, "bare_ionisation_energy_eV": 5.41, "bare_electron_affinity_eV": 3.63}, "film": {"formula": "HfN", "space_group": "Fm-3m", "lattice_lengths_A": [4.514, 4.514, 4.514], "face": "(100)", "cells_in_the_ending": 1, "outer_planes_before_relaxing": "HfN, HfN at 2.3 Å", "on_the_relaxed_bare_face": "each element's outermost atom lies at a depth of 0.0 Å for N and 0.2 Å for Hf", "note": "The lattice lengths are the unstrained crystal's, and the bare levels the strained film's.", "bare_work_function_eV": 2.2}, "fit": "6 cells of HfN(100) on 5 of GaSe(0001), with [01-1] along [1-100], in 61.2 Å² and 152 atoms; the film is strained by +2.0% and −1.8% in the plane and +0.2% along its normal", "values": {"electron_barrier_eV": 0.58, "hole_barrier_eV": 1.2, "work_of_separation_J_per_m2": 1.1, "shortest_distance_across_A": 2.81, "interface_dipole_eV": -2.01}, "standard_errors": {"electron_barrier_eV": 0.01, "hole_barrier_eV": 0.01}, "definitions": {"electron_barrier_eV": "The substrate's conduction edge less the Fermi level.", "hole_barrier_eV": "The Fermi level less the substrate's valence edge.", "work_of_separation_J_per_m2": "The energy to part the interface into two relaxed slabs, with the film still strained.", "shortest_distance_across_A": "The shortest distance between an atom of the substrate and one of the film.", "interface_dipole_eV": "How far joining raises the film's levels against the substrate's, from where a common vacuum level puts them.", "standard_errors": "Rough allowances for tied endings, a field in a slab, charge in r²SCAN's bands or a semimetal's gap on the k-mesh. They aren't statistical, and leave out the method's own error."}, "search": ["the learned potential PET-MAD, with D3's dispersion, relaxed 32 placings of 2 pairs of endings, and has a work of separation of 0.97 J/m² for this one", "GaSe ends, before relaxing and in one cell of its face, in Se, Ga at 1.2 Å", "HfN ends, before relaxing and in one cell of its face, in HfN, HfN at 2.3 Å"], "other_endings": ["in the same DFT with GaSe ending in another arrangement of the same planes, which ranks 0.00 J/m² behind: electron barrier 0.56 eV, hole barrier 1.22 eV, dipole −2.01 eV and work of separation 1.09 J/m², with a bare ionisation energy of 5.43 eV for GaSe and Hf–Se nearest across (its joined cell's furthest atom, of Ga, moved 1.28 Å; less sure, for a rearranged joined cell)", "another pair of endings ties with the first, in this ranking or in the potential's alone, so its values could have come first"], "bonding": "shortest distance across 2.81 Å (Hf–Se, the film's atom first); contacts within 1.17 times their covalent radii and 0.7 Å of both atoms' shortest: Hf–Se 11.4 per nm² at 2.81–3.42 Å", "structure": {"cell_A": [[0.0, 6.512, 0.0], [-9.4, -3.256, 0.0], [0.0, 0.0, 57.6]], "symbols": "Se Ga Ga Se Se Ga Ga Se Se Ga Ga Se Se Ga Ga Se Se Ga Ga Se Se Ga Ga Se Se Ga Ga Se Se Ga Ga Se Se Ga Ga Se Se Ga Ga Se Se Ga Ga Se Se Ga Ga Se Se Ga Ga Se Se Ga Ga Se Se Ga Ga Se Se Ga Ga Se Se Ga Ga Se Se Ga Ga Se Se Ga Ga Se Se Ga Ga Se Hf N Hf N Hf N Hf N Hf N Hf N Hf N Hf N Hf N Hf N Hf N Hf N Hf N Hf N Hf N Hf N Hf N Hf N Hf N Hf N Hf N Hf N Hf N Hf N Hf N Hf N Hf N Hf N Hf N Hf N Hf N Hf N Hf N Hf N Hf N Hf N", "substrate_atoms": 80, "positions_from_the_learned_potential_A": [[-7.52, 0.0, 7.25], [-7.52, 2.17, 8.41], [-7.52, 2.17, 10.85], [-7.52, 0.0, 12.01], [-5.64, 1.09, 15.28], [-7.52, 0.0, 16.44], [-7.52, 0.0, 18.87], [-5.64, 1.09, 20.03], [-7.52, 0.0, 23.29], [-7.52, 2.17, 24.45], [-7.52, 2.17, 26.88], [-7.52, 0.0, 28.04], [-5.64, 1.09, 31.31], [-7.51, -0.0, 32.44], [-7.49, -0.03, 34.91], [-5.56, 1.07, 36.12], [-3.76, 0.0, 7.25], [-3.76, 2.17, 8.41], [-3.76, 2.17, 10.85], [-3.76, 0.0, 12.01], [-1.88, 1.09, 15.28], [-3.76, 0.0, 16.44], [-3.76, 0.0, 18.87], [-1.88, 1.09, 20.03], [-3.76, 0.0, 23.29], [-3.76, 2.17, 24.45], [-3.76, 2.17, 26.88], [-3.76, 0.0, 28.04], [-1.88, 1.09, 31.31], [-3.76, -0.0, 32.43], [-3.74, -0.02, 34.89], [-1.87, 1.06, 36.12], [-5.64, 3.26, 7.25], [-5.64, -1.08, 8.41], [-5.64, -1.09, 10.85], [-5.64, 3.26, 12.01], [-3.76, 4.34, 15.28], [-5.64, 3.26, 16.44], [-5.64, 3.26, 18.87], [-3.76, 4.34, 20.03], [-5.64, 3.26, 23.29], [-5.64, -1.09, 24.45], [-5.64, -1.09, 26.88], [-5.64, 3.26, 28.04], [-3.76, 4.34, 31.31], [-5.65, 3.26, 32.43], [-5.64, 3.23, 34.9], [-3.8, 4.34, 36.11], [-0.0, 0.0, 7.25], [-0.0, 2.17, 8.41], [-9.4, -1.09, 10.85], [0.0, 0.0, 12.01], [-7.52, -2.17, 15.28], [0.0, 0.0, 16.44], [0.0, 0.0, 18.87], [-7.52, -2.17, 20.03], [0.0, 0.0, 23.29], [0.0, 2.17, 24.45], [0.0, 2.17, 26.88], [0.0, 0.0, 28.04], [-7.52, -2.17, 31.31], [-0.0, -0.0, 32.43], [-9.39, 3.23, 34.89], [-7.57, -2.18, 36.12], [-1.88, 3.26, 7.25], [-1.88, 5.43, 8.41], [-1.88, 5.43, 10.85], [-1.88, 3.26, 12.01], [0.0, 4.34, 15.28], [-1.88, 3.26, 16.44], [-1.88, 3.26, 18.87], [0.0, 4.34, 20.03], [-1.88, 3.26, 23.29], [-1.88, 5.43, 24.45], [-1.88, 5.43, 26.88], [-1.88, 3.26, 28.04], [0.0, 4.34, 31.31], [-1.88, 3.26, 32.44], [-1.87, 3.24, 34.93], [-9.33, 1.09, 36.12], [-6.58, -0.51, 50.15], [-5.01, 4.37, 50.35], [-5.02, 4.37, 48.0], [-6.58, -0.51, 48.02], [-6.59, -0.51, 45.75], [-5.02, 4.38, 45.75], [-5.02, 4.38, 43.47], [-6.59, -0.51, 43.52], [-6.59, -0.51, 41.25], [-5.01, 4.37, 41.19], [-4.98, 4.37, 39.04], [-6.58, -0.51, 38.97], [-6.58, 2.75, 50.15], [-5.01, 1.12, 50.35], [-5.02, 1.12, 48.0], [-6.58, 2.75, 48.02], [-6.59, 2.75, 45.75], [-5.02, 1.12, 45.75], [-5.02, 1.12, 43.48], [-6.59, 2.75, 43.52], [-6.59, 2.74, 41.25], [-5.02, 1.12, 41.18], [-5.05, 1.11, 39.0], [-6.58, 2.74, 38.97], [-0.32, 2.75, 50.15], [-8.15, -2.14, 50.35], [-8.15, -2.14, 48.0], [-0.32, 2.75, 48.02], [-0.32, 2.75, 45.75], [-8.15, -2.14, 45.75], [-8.15, -2.14, 43.47], [-0.32, 2.75, 43.53], [-0.32, 2.73, 41.26], [-8.15, -2.14, 41.18], [-8.12, -2.14, 39.01], [-0.32, 2.73, 38.98], [-0.32, 6.0, 50.15], [-8.15, 1.12, 50.35], [-8.15, 1.12, 48.0], [-0.32, 6.0, 48.02], [-0.32, 6.0, 45.75], [-8.15, 1.12, 45.75], [-8.15, 1.12, 43.47], [-0.32, 6.0, 43.53], [-0.32, 6.01, 41.26], [-8.16, 1.12, 41.18], [-8.19, 1.12, 39.03], [-0.32, 6.01, 38.98], [-3.45, 2.75, 50.15], [-1.88, 1.12, 50.35], [-1.89, 1.12, 48.0], [-3.45, 2.75, 48.02], [-3.45, 2.75, 45.75], [-1.89, 1.12, 45.75], [-1.89, 1.12, 43.48], [-3.45, 2.75, 43.53], [-3.45, 2.73, 41.26], [-1.88, 1.12, 41.19], [-1.88, 1.11, 39.0], [-3.45, 2.73, 38.98], [-3.45, -0.51, 50.15], [-1.88, 4.37, 50.35], [-1.89, 4.37, 48.0], [-3.45, -0.51, 48.02], [-3.45, -0.51, 45.75], [-1.89, 4.38, 45.75], [-1.89, 4.37, 43.47], [-3.45, -0.51, 43.53], [-3.46, -0.5, 41.26], [-1.89, 4.37, 41.2], [-1.88, 4.37, 39.08], [-3.45, -0.5, 38.98]], "relaxed_positions_A": [[-7.52, 0.0, 7.25], [-7.52, 2.17, 8.41], [-7.52, 2.17, 10.85], [-7.52, 0.0, 12.01], [-5.64, 1.09, 15.28], [-7.52, 0.0, 16.44], [-7.52, 0.0, 18.87], [-5.64, 1.09, 20.03], [-7.52, 0.0, 23.29], [-7.52, 2.17, 24.45], [-7.52, 2.17, 26.88], [-7.52, 0.0, 28.04], [-5.64, 1.09, 31.31], [-7.52, 0.01, 32.43], [-7.51, 0.07, 34.88], [-5.58, 1.17, 36.03], [-3.76, 0.0, 7.25], [-3.76, 2.17, 8.41], [-3.76, 2.17, 10.85], [-3.76, 0.0, 12.01], [-1.88, 1.09, 15.28], [-3.76, 0.0, 16.44], [-3.76, 0.0, 18.87], [-1.88, 1.09, 20.03], [-3.76, 0.0, 23.29], [-3.76, 2.17, 24.45], [-3.76, 2.17, 26.88], [-3.76, 0.0, 28.04], [-1.88, 1.09, 31.31], [-3.75, -0.01, 32.47], [-3.58, 0.07, 34.89], [-1.88, 1.37, 36.04], [-5.64, 3.26, 7.25], [-5.64, -1.08, 8.41], [-5.64, -1.09, 10.85], [-5.64, 3.26, 12.01], [-3.76, 4.34, 15.28], [-5.64, 3.26, 16.44], [-5.64, 3.26, 18.87], [-3.76, 4.34, 20.03], [-5.64, 3.26, 23.29], [-5.64, -1.09, 24.45], [-5.64, -1.09, 26.88], [-5.64, 3.26, 28.04], [-3.76, 4.34, 31.31], [-5.64, 3.27, 32.43], [-5.65, 3.32, 34.88], [-3.93, 4.46, 36.16], [-0.0, 0.0, 7.25], [-0.0, 2.17, 8.41], [-9.4, -1.09, 10.85], [0.0, 0.0, 12.01], [-7.52, -2.17, 15.28], [0.0, 0.0, 16.44], [0.0, 0.0, 18.87], [-7.52, -2.17, 20.03], [0.0, 0.0, 23.29], [0.0, 2.17, 24.45], [0.0, 2.17, 26.88], [0.0, 0.0, 28.04], [-7.52, -2.17, 31.31], [-0.01, -0.01, 32.47], [-9.59, 3.33, 34.89], [-7.57, -2.09, 36.02], [-1.88, 3.26, 7.25], [-1.88, 5.43, 8.41], [-1.88, 5.43, 10.85], [-1.88, 3.26, 12.01], [0.0, 4.34, 15.28], [-1.88, 3.26, 16.44], [-1.88, 3.26, 18.87], [0.0, 4.34, 20.03], [-1.88, 3.26, 23.29], [-1.88, 5.43, 24.45], [-1.88, 5.43, 26.88], [-1.88, 3.26, 28.04], [0.0, 4.34, 31.31], [-1.88, 3.17, 32.52], [-1.88, 4.48, 34.52], [-9.24, 1.2, 36.16], [-6.58, -0.43, 50.02], [-5.01, 4.45, 50.22], [-5.01, 4.45, 47.86], [-6.58, -0.43, 47.89], [-6.58, -0.43, 45.62], [-5.02, 4.45, 45.62], [-5.01, 4.45, 43.32], [-6.58, -0.43, 43.42], [-6.58, -0.43, 41.16], [-5.01, 4.45, 41.02], [-5.0, 4.46, 38.88], [-6.58, -0.43, 38.89], [-6.58, 2.82, 50.02], [-5.01, 1.2, 50.22], [-5.01, 1.19, 47.86], [-6.58, 2.82, 47.89], [-6.58, 2.82, 45.62], [-5.02, 1.2, 45.62], [-5.02, 1.2, 43.33], [-6.58, 2.83, 43.42], [-6.58, 2.82, 41.16], [-5.02, 1.2, 41.03], [-5.04, 1.2, 38.87], [-6.58, 2.83, 38.89], [-0.31, 2.82, 50.02], [-8.14, -2.06, 50.22], [-8.15, -2.06, 47.86], [-0.31, 2.82, 47.89], [-0.32, 2.82, 45.62], [-8.15, -2.06, 45.62], [-8.15, -2.06, 43.33], [-0.32, 2.83, 43.42], [-0.31, 2.81, 41.16], [-8.14, -2.06, 41.03], [-8.13, -2.06, 38.87], [-0.32, 2.8, 38.9], [-0.31, 6.08, 50.02], [-8.14, 1.2, 50.22], [-8.15, 1.19, 47.86], [-0.31, 6.08, 47.89], [-0.32, 6.08, 45.62], [-8.15, 1.2, 45.62], [-8.15, 1.2, 43.32], [-0.32, 6.08, 43.42], [-0.32, 6.09, 41.16], [-8.15, 1.2, 41.02], [-8.17, 1.2, 38.88], [-0.32, 6.1, 38.9], [-3.44, 2.82, 50.02], [-1.88, 1.2, 50.22], [-1.88, 1.19, 47.86], [-3.45, 2.82, 47.89], [-3.45, 2.82, 45.62], [-1.88, 1.2, 45.62], [-1.88, 1.2, 43.33], [-3.45, 2.83, 43.42], [-3.45, 2.81, 41.16], [-1.88, 1.2, 41.03], [-1.88, 1.18, 38.84], [-3.45, 2.8, 38.9], [-3.44, -0.43, 50.02], [-1.88, 4.45, 50.22], [-1.88, 4.45, 47.86], [-3.45, -0.43, 47.89], [-3.45, -0.43, 45.62], [-1.88, 4.45, 45.62], [-1.88, 4.45, 43.32], [-3.45, -0.43, 43.42], [-3.45, -0.42, 41.16], [-1.88, 4.45, 41.01], [-1.88, 4.44, 38.91], [-3.45, -0.42, 38.91]], "largest_force_eV_per_A": 0.036}, "notes_on_the_results": {"warnings": ["The joined cell has rearranged, moving an atom of Ga in GaSe by 1.3 Å, and another search could end elsewhere."]}, "run_times": ["structure search with the learned potential PET-MAD and D3 (152 atoms): 144 s on 16 vCPUs (AMD EPYC).", "r²SCAN+rVV10 potentials and edges of a bulk crystal in our DFT code (8 atoms): 5 s on 16 vCPUs (AMD EPYC).", "HSE06 band edges of a bulk crystal in our DFT code (8 atoms): 9 s on 16 vCPUs (AMD EPYC).", "r²SCAN+rVV10 relaxation of a slab in our DFT code, 7 runs (72 to 152 atoms): 88 to 3,880 s each on 16 vCPUs (AMD EPYC, Intel Xeon).", "r²SCAN+rVV10 single point of a slab in our DFT code, 2 runs (152 atoms): 492 to 683 s each on 60 vCPUs (Intel Xeon).", "r²SCAN+rVV10 single point of a slab in our DFT code, 3 runs (72 to 80 atoms): 99 to 182 s each on 16 vCPUs (AMD EPYC, Intel Xeon)."]}